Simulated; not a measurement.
{"reaction": "RuCl4 + SiH3N(CH3)2 → Ru(N(CH3)2)Cl3 + SiH3Cl", "what": "Exchange of ligands in the gas: Cl on Ru changes places with N(CH3)2 on the Si of SiH3N(CH3)2.", "about": "One reaction of two uncharged molecules in the gas. The first is a precursor for atomic layer or chemical vapour deposition, a fragment of one or the product of its earlier exchanges, and the other a co-reactant, etchant, by-product or radical that it may meet. Such reactions run where doses overlap, and are only analogues of those on a surface. The reaction was listed by rule, so the same pair may react faster in another way, and its molecules may never have been made. Each is taken as a monomer, though some, such as BH3 and many of Al's, dimerise. Formulas show which atoms are joined, and no multiple bonds.", "method": {"program": "PySCF 2.15.1, in Gaussian basis sets with density fitting. Elements beyond Kr have scalar-relativistic core potentials, and lighter ones no relativity.", "search": "The learned potential OrbMol-v2 searched each molecule's shapes, conformers and spins. It sought the path from random guesses with the bonds half made, and by drawing the free molecules together, and followed each saddle down on both sides. Isomers of one complex are taken to interconvert freely.", "structures": "The lowest few forms of each molecule and the lowest path's saddles were relaxed in ωB97X-D3(BJ), in def2-TZVP with def2-SVP on C and H. So were that path's intermediates, and the reactants' complex and the deepest one where the potential binds them by over 34 kJ/mol, in one whole spin. That functional also gave the harmonic vibrations (by finite differences), the dipoles, the Mayer bond orders and the Hirshfeld charges, whose free atoms are spherical, spin-restricted Hartree–Fock ones. A structure that is marked as repeated is ωB97X-V's instead, as are its vibrations.", "energies": "Single points on those structures in def2-TZVPD, with no counterpoise correction. ωB97M-V is the main method, and each molecule has the spin that is lowest in it. Open shells are unrestricted, and so is a singlet saddle, pair's complex or molecule with a partly filled d shell, where ωB97X-D3(BJ) finds that lower. Those states were tested for stability only in that functional, from which the others start. The d⁰ molecules of Cr, Ru and Os were tested too, unless a doubt says otherwise, but are taken as open shells only where all four functionals prefer that by 8 kJ/mol or more, since exact exchange favours it. Other singlet molecules are restricted and untested. r²SCAN has no exact exchange, and usually puts barriers too low. Spin–orbit coupling is left out, but for the levels of free O, OH and halogen atoms, which are from separate first-order PBE0 runs in our DFT code.", "CCSD(T)": "On restricted Hartree–Fock orbitals with a frozen core, in def2-TZVPP, plus MP2's change on going to def2-QZVPP. It isn't extrapolated to a complete basis. Transition metals' outer s and p shells, and the d shells of Ga to Br and In to I, are correlated in these valence bases with no counterpoise correction, which overbinds their saddles and complexes (by up to 26 kJ/mol, or 39%, in a few tests in MP2).", "thermal_terms": "Ideal gases at 1 bar, of rigid rotors with unscaled harmonic vibrations, each in one conformer. The entropy of modes under about 100 cm⁻¹ is damped by Grimme's formula. All the methods share these terms.", "rates": "Transition-state theory from the free reactants over each saddle, with Eckart's tunnelling. That is in series with their meeting, as hard spheres 5 Å across, and with the products' parting, by detailed balance with such a meeting (or for a single product, with its falling apart at kT/h). They're forward rates, in the limit of high pressure, with any complex in a steady state. An error of 10 kJ/mol changes one eightfold at 300 °C. The shared entropies' error can be tenfold too, and isn't in the spread."}, "known_errors": ["Against measurements on small molecules, ωB97M-V missed three of our five marks. Its reaction enthalpies are off by 7 kJ/mol on average (8%) in 27 cases with no transition metal, which passed, and by 20 (24%) in 14 with one, which missed. Its 16 rates of abstraction are off threefold on average, which passed. Its 12 other rates are off twentyfold, and their changes between like cases by 106%, which missed. The worst are its only two of transition metals: Ti(NMe2)4 with NH3 is ten million times too slow, for no known reason, and Fe(CO)4 with H2, which changes spin, 20,000 times too fast. Its 20 activation energies are off by 7 kJ/mol (42%), which missed. In that order CCSD(T), which lacks that Ti case, is off by 6%, 16%, elevenfold, eightfold and 21%. Four more cases have no calculated rate. Nearly all the rates are of silanes and germanes, and none is of Mo, W, Ru, Rh or Ir, nor of an exchange between centres, a silylation, an addition to an oxo or a transfer of O.", "In 47 random cases with a rate, most of them small, a separate search from other random starts gave one over ten times higher in 1 (2%), by 300,000 times, and over ten times lower in 2.", "DFT refines only the potential's lowest saddle for a stage, unless that fails. "], "molecules": {"RuCl4": {"spin": "singlet", "other_spins_over_it_kJ_mol": {"quintet": {"ωB97M-V": 25.2, "PW6B95-D3(BJ)": 20.9, "PBE0-D3(BJ)": 6.1, "r²SCAN-D4": -11.8}, "triplet": {"ωB97M-V": 33.0, "PW6B95-D3(BJ)": 28.4, "PBE0-D3(BJ)": 22.0, "r²SCAN-D4": 18.0}}, "reacting_bonds": ["Ru–Cl 2.16 Å, order 1.10"], "charges_e": ["Ru +0.51"], "dipole_D": 0.01, "symmetry_number": 12}, "SiH3N(CH3)2": {"spin": "singlet", "reacting_bonds": ["Si–N 1.72 Å, order 1.11"], "charges_e": ["Si +0.34"], "dipole_D": 1.06, "symmetry_number": 1}, "Ru(N(CH3)2)Cl3": {"spin": "singlet", "other_spins_over_it_kJ_mol": {"triplet": {"ωB97M-V": 31.5, "PW6B95-D3(BJ)": 26.8, "PBE0-D3(BJ)": 22.6, "r²SCAN-D4": 16.3}}, "reacting_bonds": ["Ru–N 1.77 Å, order 1.29"], "charges_e": ["Ru +0.50"], "dipole_D": 6.71, "symmetry_number": 1}, "SiH3Cl": {"spin": "singlet", "reacting_bonds": ["Si–Cl 2.05 Å, order 1.13"], "charges_e": ["Si +0.34"], "dipole_D": 1.34, "symmetry_number": 3}}, "reaction_enthalpy_at_298_K_kJ_mol": {"ωB97M-V": -84.8, "PW6B95-D3(BJ)": -79.6, "PBE0-D3(BJ)": -84.5, "r²SCAN-D4": -81.0, "CCSD(T)": -99.3, "range": "19.7 kJ/mol, 23% of their mean size", "signs": "agree"}, "of_which_zero_point_kJ_mol": 0.7, "reaction_entropy_at_298_K_J_mol_K": -3.6, "ωB97M-V_reaction_free_energy_at_1_bar_kJ_mol": {"100 °C": -83.6, "200 °C": -83.4, "300 °C": -83.3, "400 °C": -83.2}, "paths": [{"whole_spin": "singlet", "tries": 192, "path": "The lowest found. A lower one may exist.", "stages": [{"repeated": "So it was repeated in ωB97X-V, which gave any structure and vibrations here. ", "saddle_between": "the reactants' complex and the products' complex, by descents on the potential, whose saddle is like this one", "imaginary_mode_cm-1": "151i", "enthalpy_over_the_free_reactants_at_298_K_kJ_mol": {"ωB97M-V": -38.8, "PW6B95-D3(BJ)": -35.2, "PBE0-D3(BJ)": -39.1, "r²SCAN-D4": -35.6, "CCSD(T)": -47.5, "range": "12.3 kJ/mol, 31% of their mean size", "signs": "agree"}, "of_which_zero_point_kJ_mol": 8.5, "entropy_at_298_K_J_mol_K": -202.1, "parting": ["Ru–Cl 2.42 Å, order 0.60", "Si–N 2.00 Å, order 0.61"], "forming": ["Ru–N 1.99 Å, order 0.75", "Si–Cl 2.31 Å, order 0.67"], "charge_on_the_first_reactants_atoms_e": -0.14, "structure_Å": "Ru 0.00 0.00 0.00; Cl 0.42 2.13 0.06; Cl -1.72 0.45 1.64; Cl 1.49 -0.53 -1.60; Cl 0.88 -1.30 1.53; C -1.67 -0.19 -2.33; H -2.69 -0.32 -2.74; H -1.37 0.86 -2.47; H -0.97 -0.84 -2.87; N -1.70 -0.53 -0.89; C -1.80 -2.00 -0.71; H -0.90 -2.50 -1.12; H -1.91 -2.25 0.36; H -2.68 -2.36 -1.26; Si -3.28 0.38 -0.07; H -3.06 1.69 -0.73; H -4.27 0.55 1.03; H -4.09 -0.51 -0.97"}], "lowest_complexes_found": [{"what": "the reactants' complex", "enthalpy_over_the_free_reactants_at_298_K_kJ_mol": {"ωB97M-V": -84.4, "PW6B95-D3(BJ)": -81.5, "PBE0-D3(BJ)": -82.7, "r²SCAN-D4": -79.5, "range": "4.9 kJ/mol, 6% of their mean size", "signs": "agree"}, "entropy_at_298_K_J_mol_K": -189.1, "parting": ["Ru–Cl 2.20 Å, order 1.02", "Si–N 1.81 Å, order 0.82"], "forming": ["Ru–N 2.24 Å, order 0.39", "Si–Cl 3.13 Å, order 0.06"], "charge_on_the_first_reactants_atoms_e": -0.11, "spin_on_them": 0.0}]}], "rates": {"°C": [100, 200, 300, 400], "log10_rate_constant_cm3_per_molecule_and_s": {"ωB97M-V": [-11.5, -12.4, -13.0, -13.3], "PW6B95-D3(BJ)": [-12.0, -12.8, -13.3, -13.6], "PBE0-D3(BJ)": [-11.5, -12.4, -12.9, -13.3], "r²SCAN-D4": [-11.9, -12.8, -13.2, -13.5], "CCSD(T)": [-10.4, -11.5, -12.2, -12.6], "range": [1.6, 1.3, 1.1, 1.0]}, "ωB97M-V_log10_chance_per_collision": [-2.0, -2.9, -3.5, -3.9], "ωB97M-V_limited_at_300_°C_by": "a saddle", "ωB97M-V_tunnelling_factor_at_the_highest_saddle": [1.0, 1.0, 1.0, 1.0]}, "doubts": ["Some of these results are doubtful; see the notes after them."], "notes_on_the_results": {"doubts": ["RuCl4 is lower as a quintet in r²SCAN-D4 (12 kJ/mol), but every method's values are for the singlet.", "Its highest saddle lies below the free reactants in electronic energy, where transition-state theory overstates the rate. No barrier was sought on the way into the complex before it."]}, "run_times": ["search over shapes, conformers and spins, with the learned potential OrbMol-v2, 4 runs (5 to 13 atoms): 12 to 73 s each on 4 vCPUs (AMD EPYC).", "ωB97X-D3(BJ) relaxations and vibrations, and single points in four functionals, in PySCF (5 atoms): 3,400 s on 16 vCPUs (AMD EPYC).", "ωB97X-D3(BJ) relaxations and vibrations, and single points in four functionals, in PySCF, 2 runs (5 to 13 atoms): 37 to 245 s each on 4 vCPUs (AMD EPYC).", "ωB97X-D3(BJ) relaxations and vibrations, and single points in four functionals, in PySCF (13 atoms): 2,785 s on 8 vCPUs (AMD EPYC).", "search for a reaction's path, with the learned potential OrbMol-v2, 2 runs (18 atoms): 471 to 957 s each on 16 vCPUs (AMD EPYC).", "ωB97X-D3(BJ) saddle search and vibrations, and single points in four functionals, in PySCF (18 atoms): 1,964 s on 16 vCPUs (AMD EPYC).", "ωB97X-V saddle search and vibrations, and single points in four functionals, in PySCF (18 atoms): 2,271 s on 32 vCPUs (AMD EPYC).", "ωB97X-D3(BJ) relaxation of a complex, its vibrations, and single points in four functionals, in PySCF (18 atoms): 3,402 s on 16 vCPUs (Intel Xeon).", "CCSD(T) in a triple-zeta basis, and MP2 in that and a quadruple-zeta one, in PySCF (18 atoms): 11,474 s on 32 vCPUs (Intel Xeon).", "CCSD(T) in a triple-zeta basis, and MP2 in that and a quadruple-zeta one, in PySCF, 2 runs (5 to 13 atoms): 349 to 392 s each on 8 vCPUs (AMD EPYC).", "CCSD(T) in a triple-zeta basis, and MP2 in that and a quadruple-zeta one, in PySCF (13 atoms): 3,942 s on 16 vCPUs (AMD EPYC).", "CCSD(T) in a triple-zeta basis, and MP2 in that and a quadruple-zeta one, in PySCF (5 atoms): 24 s on 4 vCPUs (AMD EPYC)."]}